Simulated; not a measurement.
{"material": "Pm-3m RbHgF₃(100) on R-3m CuRhO₂(10-14)", "family": "junctions of semiconductors and insulators", "design": {"substrate": "CuRhO2", "film": "RbHgF3", "fit": 1}, "method": "One abrupt interface between two stoichiometric slabs in vacuum, at 0 K, with the film strained to the substrate. Indices are on the axes of each space group's standard setting. Each crystal was relaxed beforehand in r²SCAN+rVV10 in VASP. The learned potential PET-MAD ranked its faces and endings, and with D3 chose the arrangement, and but for magnetic metals and some other magnets set the film's thinning and inner displacements and each slab's far face, which DFT holds as they are. r²SCAN+rVV10 in our DFT code (PAW, 480 eV, dipole correction) relaxed up to 6 Å on each side of the interface, and the same atoms of each slab alone, for up to three pairs of endings. The values are those of the pair with the highest work of separation less the cost of its two cuts, which is the potential's less what the bare slabs gain in DFT. That pair's bare substrate is then looked up in a table, made once beforehand, of the slabs that this library's calculations relaxed for the same cut of that face. The lowest in the same cell and on the same k-mesh is taken, unless one on another mesh, or in a smaller cell that tiles this one, is clearly lower. Any with more paired anions is passed over. The table's slab is run as it stands, in this cell and on this k-mesh, and here it's 0.37 J/m² lower than the search's own. So the work of separation, the substrate's bare levels and the dipole are that slab's. The bare film is the search's own, and may not be its lowest. The film is then joined to that slab again, as it is wherever under 0.5 J/m² of work is left. On that build the new cell ends 0.46 J/m² below the first, so it's reported, and its positions from the learned potential are that placing's. The single points of both bare slabs are then that build's too, as are the bulk runs that line the slabs up. HSE06's edges are from an earlier build, and keep the places that they have there against the middle of r²SCAN+rVV10's gap. Band edges are those of the unstrained bulk crystals in HSE06, plus any spin–orbit shift, lined up by the atoms' potentials in each slab's middle, and followed to the interface along any field there. The spin–orbit shifts of CuRhO₂ and RbHgF₃ are from r²SCAN in VASP.", "check_against_measurements": {"summary": "The valence offsets were compared with published measurements on 103 pairs, whatever face was measured, and the conduction offsets on 40, many of them derived from measured gaps. They were 0.91 and 0.93 eV off (root mean square). Half of the valence offsets were within 0.38 eV, but 19 missed by over 1 eV, and the worst by 3.9 eV. Sorted afterwards, those with a face that is said to be made neutral by a partly filled plane, or with a warning of a field, did no better than predicting no change, and those with a gap of over 6 eV were about 1.2 eV off. The work and the dipole are unchecked. About a fifth of the library was added after this comparison: most of its magnets, ordered alloys and semimetals, every crystal of over 24 atoms, and those with Pr, Nd or a noble gas.", "properties": {"valence offset": {"bar": "missed, with a mean error in a change of 0.92 eV, against a bar of 0.35 and 1.76 for predicting no change", "least_change_taken_as_resolved": "0.95 eV"}, "conduction offset": {"bar": "missed, with a mean error in a change of 0.70 eV, against a bar of 0.35 and 1.42 for predicting no change", "least_change_taken_as_resolved": "0.95 eV"}}}, "known_limit": "Our DFT code often warns that a k-mesh, which is shifted off Γ, lacks the crystal's symmetry. For 107 bulk crystals with that warning, the HSE06 gaps were within 0.1 eV of VASP's. Its effect on the slabs is untested.", "warnings": ["Nothing tests how far the two crystals would react in time, or whether this interface could be grown. Other faces, endings or oxygen contents can give very different values."], "caution": "Some of these results are doubtful; see the notes after them.", "substrate": {"formula": "CuRhO2", "space_group": "R-3m", "lattice_lengths_A": [3.072, 3.072, 17.074], "face": "(10-14)", "cells_in_the_ending": 1, "outer_planes_before_relaxing": "O, CuRh at 1.3 Å, O at 2.3 Å, O at 2.6 Å", "on_the_relaxed_bare_face": "each element's outermost atom lies at a depth of 0.0 Å for O, 0.8 Å for Cu and 1.0 Å for Rh", "hse06_gap_eV": 2.27, "r2scan_rvv10_gap_without_spin_orbit_coupling_eV": 1.0, "spin_orbit_coupling_included": true, "bare_ionisation_energy_eV": 6.85, "bare_electron_affinity_eV": 4.58}, "film": {"formula": "RbHgF3", "space_group": "Pm-3m", "lattice_lengths_A": [4.53, 4.53, 4.53], "face": "(100)", "cells_in_the_ending": 1, "outer_planes_before_relaxing": "HgF₂, RbF at 2.3 Å", "on_the_relaxed_bare_face": "each element's outermost atom lies at a depth of 0.0 Å for F, 0.1 Å for Hg and 2.5 Å for Rb", "note": "The lattice lengths are the unstrained crystal's, and the bare levels the strained film's.", "hse06_gap_eV": 2.22, "r2scan_rvv10_gap_without_spin_orbit_coupling_eV": 1.08, "spin_orbit_coupling_included": true, "bare_ionisation_energy_eV": 6.69, "bare_electron_affinity_eV": 4.46}, "fit": "2 cells of RbHgF₃(100) on 2 of CuRhO₂(10-14), with [01-1] along [1-210], in 41.2 Å² and 130 atoms; the film is strained by +4.7% and −4.1% in the plane and +0.0% along its normal", "values": {"valence_offset_eV": -0.58, "conduction_offset_eV": -0.62, "work_of_separation_J_per_m2": 0.82, "shortest_distance_across_A": 1.96, "interface_dipole_eV": -0.73, "alignment": "staggered (type II), with the lower conduction edge in RbHgF₃ and the higher valence edge in CuRhO₂"}, "standard_errors": {}, "definitions": {"valence_offset_eV": "The film's valence edge less the substrate's.", "conduction_offset_eV": "The film's conduction edge less the substrate's.", "work_of_separation_J_per_m2": "The energy to part the interface into two relaxed slabs, with the film still strained.", "shortest_distance_across_A": "The shortest distance between an atom of the substrate and one of the film.", "interface_dipole_eV": "How far joining raises the film's levels against the substrate's, from where a common vacuum level puts them."}, "search": ["the learned potential PET-MAD, with D3's dispersion, relaxed 32 placings of 2 pairs of endings, and has a work of separation of 0.70 J/m² for the first joined cell, against its own bare slabs", "CuRhO₂ ends, before relaxing and in one cell of its face, in O, CuRh at 1.3 Å, O at 2.3 Å, O at 2.6 Å", "RbHgF₃ ends, before relaxing and in one cell of its face, in HgF₂, RbF at 2.3 Å"], "other_endings": ["with RbHgF₃ ending in RbF, HgF₂ at 2.3 Å, the search's own cells rank 0.20 J/m² behind in the same DFT, and that pair was taken no further"], "bonding": "shortest distance across 1.96 Å (F–Cu, the film's atom first); contacts within 1.17 times their covalent radii and 0.7 Å of both atoms' shortest: F–Cu 4.9 per nm² at 1.96–1.98 Å, Hg–O 2.4 per nm² at 2.14 Å, Hg–Rh 2.4 per nm² at 3.02 Å", "structure": {"cell_A": [[6.144, 0.0, 0.0], [0.0, 6.706, 0.0], [0.0, 0.0, 60.48]], "symbols": "O Cu Rh O O Cu Rh O O Cu Rh O O Cu Rh O O Cu Rh O O Cu Rh O O Cu Rh O O Cu Rh O O Cu Rh O O Cu Rh O O Cu Rh O O Cu Rh O O Cu Rh O O Cu Rh O O Cu Rh O O Cu Rh O O Cu Rh O O Cu Rh O O Cu Rh O O Cu Rh O Rb F Hg F F Rb F Hg F F Rb F Hg F F Rb F Hg F F Rb F Hg F F Rb F Hg F F Rb F Hg F F Rb F Hg F F Rb F Hg F F Rb F Hg F F", "substrate_atoms": 80, "positions_from_the_learned_potential_A": [[6.14, 3.31, 7.89], [1.53, 1.1, 9.58], [1.53, 3.41, 8.98], [1.54, 6.05, 10.01], [3.07, 3.78, 10.32], [6.14, 2.24, 11.32], [6.14, 5.55, 11.19], [6.14, 0.63, 12.21], [1.54, 5.11, 12.51], [1.54, 3.56, 13.47], [1.54, 0.21, 13.47], [1.54, 2.01, 14.44], [3.07, 6.52, 14.77], [0.0, 4.97, 15.73], [0.0, 1.62, 15.73], [0.0, 3.42, 16.7], [1.54, 1.22, 17.02], [1.54, 6.38, 17.99], [1.54, 3.02, 17.99], [1.54, 4.83, 18.96], [3.07, 2.63, 19.28], [0.0, 1.08, 20.25], [0.0, 4.43, 20.25], [0.0, 6.23, 21.21], [1.54, 4.04, 21.54], [1.54, 2.48, 22.51], [1.54, 5.84, 22.51], [1.54, 0.93, 23.47], [3.07, 5.44, 23.8], [0.0, 3.9, 24.8], [6.14, 0.55, 24.76], [6.14, 2.34, 25.75], [1.53, 0.12, 26.01], [1.46, 5.16, 26.79], [1.51, 1.9, 27.06], [1.41, 3.67, 27.89], [3.07, 1.46, 28.29], [0.72, 0.01, 29.07], [6.0, 4.45, 28.93], [1.38, 5.24, 29.91], [3.07, 3.31, 7.89], [4.61, 1.1, 9.58], [4.6, 3.41, 8.98], [4.61, 6.05, 10.01], [6.14, 3.78, 10.32], [3.07, 2.24, 11.32], [3.07, 5.55, 11.19], [3.07, 0.63, 12.21], [4.61, 5.11, 12.51], [4.61, 3.56, 13.47], [4.61, 0.21, 13.47], [4.61, 2.01, 14.44], [6.14, 6.52, 14.77], [3.07, 4.97, 15.73], [3.07, 1.62, 15.73], [3.07, 3.42, 16.7], [4.61, 1.22, 17.02], [4.61, 6.38, 17.99], [4.61, 3.02, 17.99], [4.61, 4.83, 18.96], [6.14, 2.63, 19.28], [3.07, 1.08, 20.25], [3.07, 4.43, 20.25], [3.07, 6.23, 21.21], [4.61, 4.04, 21.54], [4.61, 2.48, 22.51], [4.61, 5.84, 22.51], [4.61, 0.93, 23.47], [6.14, 5.44, 23.8], [3.07, 3.9, 24.8], [3.07, 0.55, 24.76], [3.06, 2.34, 25.75], [4.61, 0.12, 26.01], [4.53, 5.16, 26.79], [4.59, 1.9, 27.06], [4.49, 3.67, 27.89], [0.0, 1.46, 28.29], [3.79, 0.01, 29.07], [2.92, 4.45, 28.93], [4.45, 5.24, 29.91], [1.54, 6.17, 52.17], [1.54, 2.8, 52.59], [1.54, 2.81, 50.37], [0.0, 1.13, 50.26], [3.09, 1.14, 50.26], [1.54, 6.17, 48.02], [1.53, 2.81, 48.11], [1.54, 2.81, 45.85], [0.0, 1.13, 45.85], [3.07, 1.13, 45.85], [1.54, 6.16, 43.59], [1.54, 2.81, 43.59], [1.54, 2.81, 41.32], [0.0, 1.13, 41.32], [3.07, 1.13, 41.32], [1.54, 6.16, 39.06], [1.54, 2.81, 39.06], [1.54, 2.81, 36.79], [0.0, 1.13, 36.79], [3.07, 1.13, 36.79], [1.53, 6.29, 34.64], [1.55, 2.52, 34.55], [1.53, 2.75, 32.21], [6.06, 1.55, 32.18], [2.96, 0.57, 32.11], [4.61, 2.81, 52.17], [4.61, 6.15, 52.59], [4.61, 6.16, 50.37], [3.08, 4.48, 50.26], [0.01, 4.5, 50.26], [4.61, 2.82, 48.02], [4.6, 6.16, 48.11], [4.61, 6.16, 45.85], [3.07, 4.49, 45.85], [0.0, 4.49, 45.85], [4.61, 2.81, 43.59], [4.61, 6.16, 43.59], [4.61, 6.16, 41.32], [3.07, 4.49, 41.32], [0.0, 4.49, 41.32], [4.61, 2.81, 39.06], [4.61, 6.16, 39.06], [4.61, 6.16, 36.79], [3.07, 4.49, 36.79], [0.0, 4.49, 36.79], [4.62, 2.67, 34.63], [4.58, 6.44, 34.55], [4.59, 6.09, 32.23], [3.15, 3.95, 32.32], [0.05, 4.88, 32.43]], "relaxed_positions_A": [[6.14, 3.31, 7.89], [1.53, 1.1, 9.58], [1.53, 3.41, 8.98], [1.54, 6.05, 10.01], [3.07, 3.78, 10.32], [6.14, 2.24, 11.32], [6.14, 5.55, 11.19], [6.14, 0.63, 12.21], [1.54, 5.11, 12.51], [1.54, 3.56, 13.47], [1.54, 0.21, 13.47], [1.54, 2.01, 14.44], [3.07, 6.52, 14.77], [0.0, 4.97, 15.73], [0.0, 1.62, 15.73], [0.0, 3.42, 16.7], [1.54, 1.22, 17.02], [1.54, 6.38, 17.99], [1.54, 3.02, 17.99], [1.54, 4.83, 18.96], [3.07, 2.63, 19.28], [0.0, 1.08, 20.25], [0.0, 4.43, 20.25], [0.0, 6.23, 21.21], [1.54, 4.04, 21.54], [1.54, 2.48, 22.51], [1.54, 5.84, 22.51], [1.54, 0.93, 23.47], [3.07, 5.44, 23.8], [-0.03, 3.89, 24.78], [6.13, 0.54, 24.76], [6.1, 2.33, 25.74], [1.53, 0.13, 26.02], [1.53, 5.18, 26.78], [1.49, 1.9, 27.06], [1.43, 3.69, 27.87], [3.01, 1.53, 28.3], [0.72, 0.1, 29.27], [6.01, 4.54, 28.8], [1.31, 5.19, 29.95], [3.07, 3.31, 7.89], [4.61, 1.1, 9.58], [4.6, 3.41, 8.98], [4.61, 6.05, 10.01], [6.14, 3.78, 10.32], [3.07, 2.24, 11.32], [3.07, 5.55, 11.19], [3.07, 0.63, 12.21], [4.61, 5.11, 12.51], [4.61, 3.56, 13.47], [4.61, 0.21, 13.47], [4.61, 2.01, 14.44], [6.14, 6.52, 14.77], [3.07, 4.97, 15.73], [3.07, 1.62, 15.73], [3.07, 3.42, 16.7], [4.61, 1.22, 17.02], [4.61, 6.38, 17.99], [4.61, 3.02, 17.99], [4.61, 4.83, 18.96], [6.14, 2.63, 19.28], [3.07, 1.08, 20.25], [3.07, 4.43, 20.25], [3.07, 6.23, 21.21], [4.61, 4.04, 21.54], [4.61, 2.48, 22.51], [4.61, 5.84, 22.51], [4.61, 0.93, 23.47], [6.14, 5.44, 23.8], [3.07, 3.91, 24.8], [3.07, 0.55, 24.76], [3.05, 2.34, 25.75], [4.59, 0.11, 26.02], [4.46, 5.15, 26.79], [4.56, 1.89, 27.08], [4.47, 3.67, 27.91], [-0.01, 1.48, 28.27], [3.68, 0.11, 29.23], [2.91, 4.39, 29.01], [4.5, 5.28, 29.89], [2.14, 5.84, 51.41], [2.14, 2.48, 51.82], [2.14, 2.49, 49.61], [0.61, 0.81, 49.49], [3.69, 0.82, 49.49], [2.14, 5.85, 47.25], [2.13, 2.49, 47.34], [2.14, 2.49, 45.08], [0.6, 0.81, 45.08], [3.68, 0.81, 45.08], [2.14, 5.84, 42.82], [2.14, 2.49, 42.82], [2.14, 2.49, 40.55], [0.6, 0.81, 40.55], [3.68, 0.81, 40.55], [2.14, 5.84, 38.29], [2.14, 2.49, 38.29], [2.14, 2.49, 36.02], [0.6, 0.81, 36.02], [3.68, 0.81, 36.02], [2.13, 5.99, 34.0], [2.16, 2.04, 33.77], [2.25, 2.81, 31.48], [7.09, 1.12, 30.93], [3.91, 1.0, 30.98], [5.21, 2.49, 51.41], [5.21, 5.83, 51.82], [5.21, 5.84, 49.61], [3.68, 4.16, 49.49], [0.62, 4.17, 49.49], [5.21, 2.49, 47.25], [5.2, 5.84, 47.34], [5.21, 5.84, 45.08], [3.68, 4.16, 45.08], [0.6, 4.16, 45.08], [5.21, 2.49, 42.82], [5.21, 5.84, 42.82], [5.21, 5.84, 40.55], [3.68, 4.16, 40.55], [0.6, 4.16, 40.55], [5.21, 2.49, 38.29], [5.21, 5.84, 38.29], [5.21, 5.84, 36.02], [3.68, 4.16, 36.02], [0.6, 4.16, 36.02], [5.2, 2.48, 33.99], [5.36, 6.48, 33.82], [5.26, 5.73, 31.83], [3.59, 4.2, 32.49], [0.6, 4.18, 32.53]], "largest_force_eV_per_A": 0.03}, "notes_on_the_results": {"warnings": ["Alone, the slab of CuRhO₂ carries a field, by which its bare levels were moved 0.14 eV.", "Alone, the slab of CuRhO₂ has states deep in its gap, as a face that isn't fully reconstructed does. Its bare levels, the dipole and the work may therefore be far from a real surface's, and so may the line-up where the crystals hardly bond.", "The joined cell has next to no gap in r²SCAN, so the offsets depend on how the states there are filled.", "The joined cell has rearranged, moving an atom of O in CuRhO₂ by 2.4 Å, and another search could end elsewhere.", "Alone, the slab of CuRhO₂ has rearranged, moving an atom of O by 2.4 Å, much as in the joined cell. Its bare levels are that slab's, and the work is measured against it.", "The comparison with measurements had each search's own bare slabs and joined cell, so it doesn't test a work that is found this way."]}, "run_times": ["structure search with the learned potential PET-MAD and D3 (130 atoms): 366 s on 16 vCPUs (AMD EPYC).", "r²SCAN+rVV10 potentials and edges of a bulk crystal in our DFT code, 2 runs (4 to 5 atoms): 4 to 7 s each on 16 vCPUs (AMD EPYC).", "HSE06 band edges of a bulk crystal in our DFT code, 2 runs (4 to 5 atoms): 5 to 7 s each on 16 vCPUs (AMD EPYC).", "r²SCAN+rVV10 relaxation of a slab in our DFT code, 5 runs (50 to 130 atoms): 42 to 1,134 s each on 16 vCPUs (Intel Xeon).", "r²SCAN+rVV10 single point of a slab in our DFT code, 5 runs (50 to 130 atoms): 45 to 463 s each on 16 vCPUs (Intel Xeon).", "r²SCAN+rVV10 single point of the table's slab in our DFT code (80 atoms): 63 s on 16 vCPUs (AMD EPYC).", "r²SCAN+rVV10 single point of a slab in our DFT code, 3 runs (80 to 130 atoms): 131 to 264 s each on 16 vCPUs (Intel Xeon).", "r²SCAN+rVV10 single point of a slab in our DFT code (50 atoms): 87 s on 8 vCPUs (Intel Xeon).", "potentials and band edges of a bulk crystal in our DFT code, in r²SCAN+rVV10, 2 runs (4 to 5 atoms): 4 to 10 s each on 16 vCPUs (AMD EPYC, Intel Xeon).", "search of a film's placings with the learned potential PET-MAD and D3 (130 atoms): 65 s on 16 vCPUs (Intel Xeon).", "r²SCAN+rVV10 relaxation of a slab in our DFT code (130 atoms): 1,217 s on 32 vCPUs (Intel Xeon).", "HSE06 band edges of CuRhO₂, at listed points and over the zone, in our DFT code (4 atoms): 11 s on 16 vCPUs (AMD EPYC).", "HSE06 band edges of RbHgF₃, at listed points and over the zone, in our DFT code (5 atoms): 12 s on 16 vCPUs (Intel Xeon)."]}